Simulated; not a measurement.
{"formula": "SrSc2(SeO3)4", "space_group": "P-1", "property": "Bader charges", "method": {"name": "r²SCAN, with Bader's analysis of the density", "program": "our DFT code", "known_error": "In our tests on over 100 crystals, our DFT code's and VASP's mean charges of an element differed by 0.01 e in the median, and by about 0.3 e at most, in perchlorates, where our DFT code's match a calculation with all the electrons."}, "notes": ["A Bader charge is not an oxidation state: in a salt it's usually smaller, and in an alloy it also counts how the atoms share the space.", "Our own script averages the atoms' charges, and gives any maximum of the density on a bond between two like atoms of a non-metal or metalloid to those atoms.", "The remaining notes are on the crystal's structure and ground state.", "The gap in r²SCAN is typically 20 to 30% too narrow, by our tests."], "structure": {"cell": {"a": 5.323, "b": 7.026, "c": 7.769, "alpha": 85.86, "beta": 89.14, "gamma": 84.6}, "sites": [["Sr", "1a", 0, 0, 0], ["Sc", "1b", 0, 0, 0.5], ["Sc", "1e", 0.5, 0.5, 0], ["Se", "2i", 0.0111, 0.5472, 0.7337], ["Se", "2i", 0.478, 0.1924, 0.6921], ["O", "2i", 0.023, 0.7098, 0.5642], ["O", "2i", 0.1489, 0.6528, 0.8983], ["O", "2i", 0.2365, 0.9385, 0.2835], ["O", "2i", 0.2837, 0.0168, 0.6795], ["O", "2i", 0.3016, 0.4285, 0.2198], ["O", "2i", 0.4161, 0.2388, 0.9029]], "relaxed_in": "r²SCAN", "starting_structure": "a guess, made by putting other elements into another crystal's structure, and relaxing or resizing it with learned potentials"}, "values": {"mean_charges_e": {"Sr": 1.73, "Sc": 2.17, "Se": 2.09, "O": -1.2}, "mean_basin_volumes_Å3": {"Sr": 18.6, "Sc": 8.4, "Se": 15.5, "O": 15.9}}, "ground_state": {"method": "r²SCAN", "program": "our DFT code", "energy_above_hull_meV_per_atom": 2, "magnetic_order": "none"}, "run_times": {"this_property": ["Our DFT code, r²SCAN single point with Bader charges (19 atoms, 144 k-points): 18 s on 16 vCPUs (AMD EPYC)."]}}